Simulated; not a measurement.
{"formula": "Ba5Bi2O10", "space_group": "Cc", "property": "effective masses", "method": {"name": "r²SCAN without spin–orbit coupling or phonons, as the bare bands' conductivity masses, averaged over each edge's carriers at 300 K", "program": "The DFT code and BoltzTraP2 26.3.1", "known_error": "We have no test on bands as narrow as its holes', whose masses depend strongly on the functional, and whose real carriers often hop as small polarons, while in our tests the electrons' masses of 12 semiconductors were 8% off HSE06's."}, "notes": ["A carrier's mass is the harmonic mean over directions.", "The distance to the next band is the least at one k-point, among the states within 0.1 eV of the edge.", "A density-of-states mass gives the effective density of states at 300 K, and can lie under the conductivity mass where a band isn't parabolic.", "Spin–orbit coupling on its heavy atoms can change the masses markedly.", "Values are capped at 50 mₑ. A heavier mass is only rough, and the interpolation's noise can make it far too light.", "Coordinates of k are in the reciprocal axes of the conventional cell.", "The remaining notes are on the crystal's structure and ground state.", "The gap in r²SCAN is typically 20 to 30% too narrow, by our tests."], "caution": "The crystal's structure or ground state is in some doubt; see the notes after the results.", "structure": {"cell": {"a": 6.254, "b": 10.869, "c": 18.474, "beta": 88.55}, "sites": [["Ba", "4a", 0, 0.0088, 0], ["Ba", "4a", 0.0223, 0.0145, 0.7442], ["Ba", "4a", 0.0226, 0.3175, 0.8951], ["Ba", "4a", 0.0475, 0.3409, 0.3507], ["Ba", "4a", 0.505, 0.1685, 0.6235], ["Bi", "4a", 0.0241, 0.3473, 0.7042], ["Bi", "4a", 0.4951, 0.1716, 0.0416], ["O", "4a", 0.0899, 0.4811, 0.2439], ["O", "4a", 0.182, 0.2136, 0.4779], ["O", "4a", 0.2532, 0.3829, 0.6112], ["O", "4a", 0.2119, 0.2353, 0.0032], ["O", "4a", 0.2562, 0.2541, 0.7586], ["O", "4a", 0.2699, 0.1843, 0.2745], ["O", "4a", 0.3157, 0.067, 0.1256], ["O", "4a", 0.4463, 0.4184, 0.3729], ["O", "4a", 0.5182, 0.0174, 0.9781], ["O", "4a", 0.4655, 0.3077, 0.132]], "relaxed_in": "r²SCAN", "starting_structure": "a guess, made by putting other elements into another crystal's structure, and relaxing or resizing it with learned potentials"}, "values": {"electron_mass_mₑ": 0.74, "electron_masses_by_direction_mₑ": {"at 2° from the normal to the ab plane": 0.63, "along b": 0.8, "at 2° from a": 0.82}, "electron_density_of_states_mass_mₑ": 0.69, "effective_density_of_conduction_states_at_300_K_per_cm3": 1.4e+19, "conduction_bottom_at": "Γ", "distance_to_the_next_conduction_band_eV": 0.19, "hole_mass_mₑ": 42, "hole_masses_by_direction_mₑ": {"at 9° from [10−1]": 23, "along b": "over 50", "at 26° from a": "over 50"}, "hole_density_of_states_mass_mₑ": 20, "effective_density_of_valence_states_at_300_K_per_cm3": 2.3e+21, "valence_top_at": "near k = (0.33, 0.98, −0.23)", "distance_to_the_next_valence_band_eV": 0.0}, "ground_state": {"method": "r²SCAN", "program": "dft", "energy_above_hull_meV_per_atom": 5, "magnetic_order": "none"}, "notes_on_the_results": {"notes": ["Holes, whose edge lies at a point near k = (0.33, 0.98, −0.23): 23.4 mₑ at 9° from [10−1], 65 along b and 76 at 26° from a, with a harmonic mean of 42.1. Their density-of-states mass, with all bands and valleys, is 20.2 mₑ. At the edge's own wavevector, the next band lies 0.04 eV lower. Among the states within 0.1 eV of the edge, that vertical distance falls to zero.", "The interpolation failed our checks on a uniform k-mesh of 105 points, so these masses are from one of 240, with any finer points near the band edges.", "The remaining notes are on the crystal's structure and ground state.", "The crystal's relaxation moved far from the starting structure."]}, "run_times": {"this_property": ["r²SCAN single point with band energies, 12 runs (34 atoms, 16 k-points): from 24 s (bands at 19 k-points) to 3.5 min (bands at 320 k-points) on 16 vCPUs (AMD EPYC), summing to 24 min.", "r²SCAN single point with band energies, 2 runs (34 atoms, 16 k-points, bands at 1 k-point): 26 to 30 s each on 4 vCPUs (AMD EPYC).", "BoltzTraP2, band interpolation and Boltzmann transport (34 atoms, 8 bands, 224 irreducible k-points): 18 s on 4 vCPUs (AMD EPYC).", "BoltzTraP2, band interpolation and Boltzmann transport (34 atoms, 8 bands, 1,154 irreducible k-points): 46 s on 32 vCPUs (AMD EPYC).", "Together these used 6.9 vCPU-hours."]}}